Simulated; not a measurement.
{"formula": "Ra3Nb2O2(PO4)4", "space_group": "P-1", "property": "Bader charges", "method": {"name": "r²SCAN, with Bader's analysis of the density", "program": "our DFT code", "known_error": "In our tests on over 100 crystals, our DFT code's and VASP's mean charges of an element differed by 0.01 e in the median, and by about 0.3 e at most, in perchlorates, where our DFT code's match a calculation with all the electrons."}, "notes": ["Sites are numbered by element in the order of the structure's list, and are given only where an element's atoms differ by 0.05 e or more.", "A Bader charge is not an oxidation state: in a salt it's usually smaller, and in an alloy it also counts how the atoms share the space.", "Our own script averages the atoms' charges, and gives any maximum of the density on a bond between two like atoms of a non-metal or metalloid to those atoms.", "The values leave out spin–orbit coupling.", "The remaining notes are on the crystal's structure and ground state.", "Nearly all the compounds of Ra from which the hull is built are copies of like elements' compounds, so a missing competing phase is likelier than usual.", "In a wide-gap oxide of Ti, V, Nb, Ta, Mo or W, the gap in r²SCAN is typically 0 to 15% below the measured edge of absorption, by our tests."], "structure": {"cell": {"a": 4.935, "b": 9.171, "c": 9.778, "alpha": 88.45, "beta": 78.44, "gamma": 78.53}, "sites": [["Ra", "1a", 0, 0, 0], ["Ra", "2i", 0.4368, 0.7797, 0.4128], ["Nb", "2i", 0.2519, 0.6063, 0.7744], ["P", "2i", 0.1865, 0.6314, 0.1363], ["P", "2i", 0.2966, 0.1388, 0.2837], ["O", "2i", 0.0054, 0.754, 0.2342], ["O", "2i", 0.029, 0.199, 0.2206], ["O", "2i", 0.0523, 0.4933, 0.1338], ["O", "2i", 0.2128, 0.0946, 0.4348], ["O", "2i", 0.2569, 0.6871, 0.9873], ["O", "2i", 0.2486, 0.5528, 0.6044], ["O", "2i", 0.4532, 0.2707, 0.2847], ["O", "2i", 0.4652, 0.5752, 0.1911], ["O", "2i", 0.4725, 0.0107, 0.1901]], "relaxed_in": "r²SCAN", "starting_structure": "a guess, made by putting other elements into another crystal's structure, with its cell estimated from like compounds, by learned potentials and a fit to DFT's volumes"}, "values": {"mean_charges_e": {"Ra": 1.75, "Nb": 2.9, "P": 3.88, "O": -1.48}, "charges_of_unlike_sites_e": {"O1": -1.58, "O2": -1.5, "O3": -1.46, "O4": -1.58, "O5": -1.55, "O6": -1.04, "O7": -1.49, "O8": -1.49, "O9": -1.58}, "mean_basin_volumes_Å3": {"Ra": 29.3, "Nb": 9.1, "P": 2.8, "O": 16.7}}, "ground_state": {"method": "r²SCAN", "program": "our DFT code", "energy_above_hull_meV_per_atom": 0, "magnetic_order": "none"}, "run_times": {"this_property": ["Our DFT code, r²SCAN single point with Bader charges (27 atoms, 96 k-points): 59 s on 16 vCPUs (Intel Xeon)."]}}